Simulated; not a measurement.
{"formula": "Mg3Ni2Ge", "space_group": "Fd-3m", "property": "plasma frequency and Fermi velocity", "method": {"name": "r²SCAN", "program": "The DFT code and BoltzTraP2 26.3.1", "known_error": "In our tests on 28 metals, its plasma frequencies missed the measured ones by 13% in the median and were mostly too high, most of all in the magnets Fe and FeSn, at 1.7 and 2.6 times the measured."}, "notes": ["BoltzTraP2 interpolated the bands from 969 irreducible k-points. The sums over the Fermi surface are at 300 K, without spin–orbit coupling. The plasma frequency is Drude's, unscreened. All electrons are taken to have one mean free path λ, which isn't calculated. Correlations that make electrons heavier are left out."], "values": {"plasma_frequency_eV": 4.22, "rms_fermi_velocity_1e5_m_per_s": 4.92, "resistivity_times_mean_free_path_1e-16_ohm_m2": 14.2}, "structure": {"origin_choice": 2, "cell": {"a": 11.377}, "sites": [["Mg", "48f", 0.4292, 0.125, 0.125], ["Ni", "32e", 0.2068, 0.2068, 0.2068], ["Ge", "16c", 0, 0, 0]], "relaxed_in": "r²SCAN", "starting_structure": "a guess, made by putting other elements into another crystal's structure, and relaxing or resizing it with learned potentials"}, "ground_state": {"method": "r²SCAN", "program": "dft", "energy_above_hull_meV_per_atom": 0, "magnetic_order": "none"}, "notes_on_the_results": {"notes": ["On their own k-mesh, these sums have 0.43 states per eV and atom at the Fermi level."]}, "run_times": {"this_property": ["r²SCAN single point with band energies, 12 runs (24 atoms, 5×5×5 k-mesh): from 8 s (bands at 16 k-points) to 54 s (bands at 320 k-points) on 16 vCPUs, summing to 7.2 min.", "BoltzTraP2, band interpolation and Boltzmann transport, 6 runs (24 atoms, 7 bands): from 4 s (16 irreducible k-points) to 24 s (969 irreducible k-points) on 4 vCPUs (AMD EPYC), summing to 49 s.", "Together these used 2.0 vCPU-hours."]}}